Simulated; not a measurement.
{"series": "Wet etching by HO₂⁻, as an oxidant, with 3 further water molecules: Si–H, with H or F on the centre", "what_changes": "the number of F groups on the centre", "about": "These values are gathered from the members' own records, and the series may have further members that aren't given here. A pair of members is compared in the methods that have both. The methods disagree on it if two put it in opposite orders, each by more than any stated margin, and it's otherwise too close to tell if one is within that margin. Signs are counted likewise. A percentage is null where the mean size is within the margin. Agreement between methods doesn't show that they're right.", "quantities": [{"quantity": "the free-energy barrier at 25 °C, in kJ/mol, as the largest rise from the separate reactants, their complex or an intermediate", "methods_and_checks": ["Each cluster is a free molecule, whose name gives the bond that breaks after a dash, or as atoms 1 and 2 of its SMILES, and one step's rate isn't a film's etch rate. The functionals' values are def2-TZVPD single points by PySCF 2.15.1, in SMD water unless another continuum is named, on B3LYP-D4's structures, which a learned potential proposed, and with B3LYP-D4's vibrations. Any CCSD(T) is Psi4 1.11's DLPNO, with MP2's correction to the basis limit and ωB97M-V's solvation. The separate reactants are the cluster alone, and the etchant with its waters, each at 1 mol/L but for water, which is pure. Every method's barrier is along the path whose top is the lowest found by ωB97M-V, though it may start from a minimum beside that path, and every method's highest free energy is on that same path, which needn't be the lowest by the other methods. These calculations missed their check against measurements. ωB97M-V's barriers are 13 kJ/mol (17%) off on average for molecules in water, and order 49 of 53 clearly different pairs rightly, but its differences are about as far off as the measured ones are large. Against films' etch rates it's 27 kJ/mol (30%) off for Si, Ge and their compounds, and 44 (54%) too low for metals' oxides. It orders only 24 of 35 clear pairs of films rightly, and wrongly makes nitride faster than silica in dilute HF, and Ge slower than Si in H₂O₂.", "In our oxidations by peroxides, ωB97M-V is on average 14 kJ/mol (about 12% of the barrier) above CCSD(T) at 100 highest saddles whose O–O is over 1.7 Å, by up to 49, but on average level with it at 292 shorter ones. So a barrier with a long O–O is probably too high, and its choice between two mechanisms with unlike O–O lengths is unreliable.", "The products' complex is the lowest oxidised form that was found, which may lie further steps beyond the last saddle."], "members": [{"member": "SiH₃–H", "note": "Oxidation in several steps.", "ωB97M-V": 95.7, "PBE0-D3(BJ)": 79.9, "r²SCAN-D4": 48.9, "LC-ωPBE-D3(BJ)": 118.3, "CCSD(T)": 83.9, "ωB97M-V in C-PCM": 88.5}, {"member": "SiH₂F–H", "note": "Oxidation in several steps.", "ωB97M-V": 73.0, "PBE0-D3(BJ)": 54.8, "r²SCAN-D4": 36.5, "LC-ωPBE-D3(BJ)": 93.0, "CCSD(T)": 53.9, "ωB97M-V in C-PCM": 76.4}, {"member": "SiHF₂–H", "note": "Oxidation in several steps.", "ωB97M-V": 82.2, "PBE0-D3(BJ)": 80.2, "r²SCAN-D4": 78.0, "LC-ωPBE-D3(BJ)": 104.7, "CCSD(T)": 82.3, "ωB97M-V in C-PCM": 87.8}, {"member": "SiF₃–H", "note": "Oxidation in several steps.", "ωB97M-V": 86.6, "PBE0-D3(BJ)": 64.5, "r²SCAN-D4": 28.8, "LC-ωPBE-D3(BJ)": 107.2, "CCSD(T)": 64.8, "ωB97M-V in C-PCM": 88.5}], "agreement": {"margin": 4.0, "all methods": {"on_each_member's_sign": {"agree": 4, "disagree": 0}, "on_each_pair's_order": {"agree": 2, "disagree": 3, "too_close_to_tell": 1}}, "PBE0-D3(BJ) against ωB97M-V": {"on_each_member's_sign": {"agree": 4, "disagree": 0}, "on_each_pair's_order": {"agree": 4, "disagree": 1, "too_close_to_tell": 1}, "mean_difference": -14.5, "mean_absolute_difference_as_percent_of_the_mean_size": 17.2, "mean_absolute_difference_in_changes_between_members_as_percent_of_their_mean_size": 86.5}, "r²SCAN-D4 against ωB97M-V": {"on_each_member's_sign": {"agree": 4, "disagree": 0}, "on_each_pair's_order": {"agree": 3, "disagree": 3}, "mean_difference": -36.3, "mean_absolute_difference_as_percent_of_the_mean_size": 43.1, "mean_absolute_difference_in_changes_between_members_as_percent_of_their_mean_size": 236.0}, "LC-ωPBE-D3(BJ) against ωB97M-V": {"on_each_member's_sign": {"agree": 4, "disagree": 0}, "on_each_pair's_order": {"agree": 5, "disagree": 0, "too_close_to_tell": 1}, "mean_difference": 21.4, "mean_absolute_difference_as_percent_of_the_mean_size": 25.4, "mean_absolute_difference_in_changes_between_members_as_percent_of_their_mean_size": 13.4}, "CCSD(T) against ωB97M-V": {"on_each_member's_sign": {"agree": 4, "disagree": 0}, "on_each_pair's_order": {"agree": 4, "disagree": 1, "too_close_to_tell": 1}, "mean_difference": -13.2, "mean_absolute_difference_as_percent_of_the_mean_size": 15.6, "mean_absolute_difference_in_changes_between_members_as_percent_of_their_mean_size": 100.7}, "ωB97M-V in C-PCM against ωB97M-V": {"on_each_member's_sign": {"agree": 4, "disagree": 0}, "on_each_pair's_order": {"agree": 3, "disagree": 0, "too_close_to_tell": 3}, "mean_difference": 0.925, "mean_absolute_difference_as_percent_of_the_mean_size": 5.4, "mean_absolute_difference_in_changes_between_members_as_percent_of_their_mean_size": 55.0}}}, {"quantity": "the path's highest free energy above the separate reactants at 25 °C, in kJ/mol", "methods_and_checks": ["Each cluster is a free molecule, whose name gives the bond that breaks after a dash, or as atoms 1 and 2 of its SMILES, and one step's rate isn't a film's etch rate. The functionals' values are def2-TZVPD single points by PySCF 2.15.1, in SMD water unless another continuum is named, on B3LYP-D4's structures, which a learned potential proposed, and with B3LYP-D4's vibrations. Any CCSD(T) is Psi4 1.11's DLPNO, with MP2's correction to the basis limit and ωB97M-V's solvation. The separate reactants are the cluster alone, and the etchant with its waters, each at 1 mol/L but for water, which is pure. Every method's barrier is along the path whose top is the lowest found by ωB97M-V, though it may start from a minimum beside that path, and every method's highest free energy is on that same path, which needn't be the lowest by the other methods. These calculations missed their check against measurements. ωB97M-V's barriers are 13 kJ/mol (17%) off on average for molecules in water, and order 49 of 53 clearly different pairs rightly, but its differences are about as far off as the measured ones are large. Against films' etch rates it's 27 kJ/mol (30%) off for Si, Ge and their compounds, and 44 (54%) too low for metals' oxides. It orders only 24 of 35 clear pairs of films rightly, and wrongly makes nitride faster than silica in dilute HF, and Ge slower than Si in H₂O₂.", "In our oxidations by peroxides, ωB97M-V is on average 14 kJ/mol (about 12% of the barrier) above CCSD(T) at 100 highest saddles whose O–O is over 1.7 Å, by up to 49, but on average level with it at 292 shorter ones. So a barrier with a long O–O is probably too high, and its choice between two mechanisms with unlike O–O lengths is unreliable.", "The products' complex is the lowest oxidised form that was found, which may lie further steps beyond the last saddle."], "members": [{"member": "SiH₃–H", "ωB97M-V": 95.7, "PBE0-D3(BJ)": 79.9, "r²SCAN-D4": 48.9, "LC-ωPBE-D3(BJ)": 118.3, "CCSD(T)": 83.9, "ωB97M-V in C-PCM": 88.5}, {"member": "SiH₂F–H", "ωB97M-V": 50.6, "PBE0-D3(BJ)": 38.4, "r²SCAN-D4": 31.4, "LC-ωPBE-D3(BJ)": 74.1, "CCSD(T)": 37.5, "ωB97M-V in C-PCM": 45.3}, {"member": "SiHF₂–H", "ωB97M-V": 40.3, "PBE0-D3(BJ)": 40.6, "r²SCAN-D4": 36.9, "LC-ωPBE-D3(BJ)": 65.5, "CCSD(T)": 48.0, "ωB97M-V in C-PCM": 37.3}, {"member": "SiF₃–H", "ωB97M-V": 29.8, "PBE0-D3(BJ)": 31.8, "r²SCAN-D4": 27.6, "LC-ωPBE-D3(BJ)": 51.4, "CCSD(T)": 31.2, "ωB97M-V in C-PCM": 34.2}], "agreement": {"margin": 4.0, "all methods": {"on_each_member's_sign": {"agree": 4, "disagree": 0}, "on_each_pair's_order": {"agree": 3, "disagree": 1, "too_close_to_tell": 2}}, "PBE0-D3(BJ) against ωB97M-V": {"on_each_member's_sign": {"agree": 4, "disagree": 0}, "on_each_pair's_order": {"agree": 5, "disagree": 0, "too_close_to_tell": 1}, "mean_difference": -6.42, "mean_absolute_difference_as_percent_of_the_mean_size": 14.0, "mean_absolute_difference_in_changes_between_members_as_percent_of_their_mean_size": 31.7}, "r²SCAN-D4 against ωB97M-V": {"on_each_member's_sign": {"agree": 4, "disagree": 0}, "on_each_pair's_order": {"agree": 4, "disagree": 1, "too_close_to_tell": 1}, "mean_difference": -17.9, "mean_absolute_difference_as_percent_of_the_mean_size": 33.1, "mean_absolute_difference_in_changes_between_members_as_percent_of_their_mean_size": 71.9}, "LC-ωPBE-D3(BJ) against ωB97M-V": {"on_each_member's_sign": {"agree": 4, "disagree": 0}, "on_each_pair's_order": {"agree": 6, "disagree": 0}, "mean_difference": 23.2, "mean_absolute_difference_as_percent_of_the_mean_size": 42.9, "mean_absolute_difference_in_changes_between_members_as_percent_of_their_mean_size": 5.6}, "CCSD(T) against ωB97M-V": {"on_each_member's_sign": {"agree": 4, "disagree": 0}, "on_each_pair's_order": {"agree": 5, "disagree": 1}, "mean_difference": -3.95, "mean_absolute_difference_as_percent_of_the_mean_size": 15.7, "mean_absolute_difference_in_changes_between_members_as_percent_of_their_mean_size": 36.3}, "ωB97M-V in C-PCM against ωB97M-V": {"on_each_member's_sign": {"agree": 4, "disagree": 0}, "on_each_pair's_order": {"agree": 5, "disagree": 0, "too_close_to_tell": 1}, "mean_difference": -2.78, "mean_absolute_difference_as_percent_of_the_mean_size": 9.2, "mean_absolute_difference_in_changes_between_members_as_percent_of_their_mean_size": 17.8}}}]}